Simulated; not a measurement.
{"reaction": "Sb(N(CH3)2)3 + AlH3 → SbH(N(CH3)2)2 + AlH2(N(CH3)2)", "what": "Exchange of ligands in the gas: N(CH3)2 on Sb changes places with H on the Al of AlH3.", "about": "One reaction of two uncharged molecules in the gas. The first is a precursor for atomic layer or chemical vapour deposition, a fragment of one or the product of its earlier exchanges, and the other a co-reactant, etchant, by-product or radical that it may meet. Such reactions run where doses overlap, and are only analogues of those on a surface. The reaction was listed by rule, so the same pair may react faster in another way, and its molecules may never have been made. Each is taken as a monomer, though some, such as BH3 and many of Al's, dimerise. Formulas show which atoms are joined, and no multiple bonds.", "method": {"program": "PySCF 2.15.1, in Gaussian basis sets with density fitting. Elements beyond Kr have scalar-relativistic core potentials, and lighter ones no relativity.", "search": "The learned potential OrbMol-v2 searched each molecule's shapes, conformers and spins. It sought the path from random guesses with the bonds half made, and by drawing the free molecules together, and followed each saddle down on both sides. Isomers of one complex are taken to interconvert freely.", "structures": "The lowest few forms of each molecule and the lowest path's saddles were relaxed in ωB97X-D3(BJ), in def2-TZVP with def2-SVP on C and H. So were that path's intermediates, and the reactants' complex and the deepest one where the potential binds them by over 34 kJ/mol, in one whole spin. That functional also gave the harmonic vibrations (by finite differences), the dipoles, the Mayer bond orders and the Hirshfeld charges, whose free atoms are spherical, spin-restricted Hartree–Fock ones.", "energies": "Single points on those structures in def2-TZVPD, with no counterpoise correction. ωB97M-V is the main method, and each molecule has the spin that is lowest in it. Open shells are unrestricted, and so is a singlet saddle, pair's complex or molecule with a partly filled d shell, where ωB97X-D3(BJ) finds that lower. Those states were tested for stability only in that functional, from which the others start. The d⁰ molecules of Cr, Ru and Os were tested too, unless a doubt says otherwise, but are taken as open shells only where all four functionals prefer that by 8 kJ/mol or more, since exact exchange favours it. Other singlet molecules are restricted and untested. r²SCAN has no exact exchange, and usually puts barriers too low. Spin–orbit coupling is left out, but for the levels of free O, OH and halogen atoms, which are from separate first-order PBE0 runs in our DFT code.", "thermal_terms": "Ideal gases at 1 bar, of rigid rotors with unscaled harmonic vibrations, each in one conformer. The entropy of modes under about 100 cm⁻¹ is damped by Grimme's formula. All the methods share these terms.", "rates": "Transition-state theory from the free reactants over each saddle, with Eckart's tunnelling. That is in series with their meeting, as hard spheres 5 Å across, and with the products' parting, by detailed balance with such a meeting (or for a single product, with its falling apart at kT/h). They're forward rates, in the limit of high pressure, with any complex in a steady state. An error of 10 kJ/mol changes one eightfold at 300 °C. The shared entropies' error can be tenfold too, and isn't in the spread."}, "known_errors": ["Against measurements on small molecules, ωB97M-V missed three of our five marks. Its reaction enthalpies are off by 7 kJ/mol on average (8%) in 27 cases with no transition metal, which passed, and by 20 (24%) in 14 with one, which missed. Its 16 rates of abstraction are off threefold on average, which passed. Its 12 other rates are off twentyfold, and their changes between like cases by 106%, which missed. The worst are its only two of transition metals: Ti(NMe2)4 with NH3 is ten million times too slow, for no known reason, and Fe(CO)4 with H2, which changes spin, 20,000 times too fast. Its 20 activation energies are off by 7 kJ/mol (42%), which missed. In that order CCSD(T), which lacks that Ti case, is off by 6%, 16%, elevenfold, eightfold and 21%. Four more cases have no calculated rate. Nearly all the rates are of silanes and germanes, and none is of Mo, W, Ru, Rh or Ir, nor of an exchange between centres, a silylation, an addition to an oxo or a transfer of O.", "In 47 random cases with a rate, most of them small, a separate search from other random starts gave one over ten times higher in 1 (2%), by 300,000 times, and over ten times lower in 2.", "DFT refines only the potential's lowest saddle for a stage, unless that fails. "], "molecules": {"Sb(N(CH3)2)3": {"spin": "singlet", "reacting_bonds": ["Sb–N 2.01 Å, order 0.89"], "charges_e": ["Sb +0.45"], "dipole_D": 0.31, "symmetry_number": 1}, "AlH3": {"spin": "singlet", "reacting_bonds": ["Al–H 1.59 Å, order 0.95"], "charges_e": ["Al +0.49"], "dipole_D": 0.0, "symmetry_number": 6}, "SbH(N(CH3)2)2": {"spin": "singlet", "reacting_bonds": ["Sb–H 1.71 Å, order 0.96"], "charges_e": ["Sb +0.37"], "dipole_D": 0.92, "symmetry_number": 1}, "AlH2(N(CH3)2)": {"spin": "singlet", "reacting_bonds": ["Al–N 1.77 Å, order 1.20"], "charges_e": ["Al +0.49"], "dipole_D": 1.06, "symmetry_number": 2}}, "reaction_enthalpy_at_298_K_kJ_mol": {"ωB97M-V": -83.8, "PW6B95-D3(BJ)": -84.3, "PBE0-D3(BJ)": -84.7, "r²SCAN-D4": -87.0, "range": "3.2 kJ/mol, 4% of their mean size", "signs": "agree"}, "of_which_zero_point_kJ_mol": 7.0, "reaction_entropy_at_298_K_J_mol_K": 24.4, "ωB97M-V_reaction_free_energy_at_1_bar_kJ_mol": {"100 °C": -93.3, "200 °C": -96.3, "300 °C": -99.4, "400 °C": -102.5}, "paths": [{"whole_spin": "singlet", "tries": 104, "path": "The lowest found. A lower one may exist.", "stages": [{"saddle_between": "the reactants' complex and the products' complex, by descents on the potential, whose saddle is like this one", "imaginary_mode_cm-1": "86i", "enthalpy_over_the_free_reactants_at_298_K_kJ_mol": {"ωB97M-V": -82.5, "PW6B95-D3(BJ)": -94.5, "PBE0-D3(BJ)": -95.8, "r²SCAN-D4": -99.4, "range": "16.9 kJ/mol, 18% of their mean size", "signs": "agree"}, "of_which_zero_point_kJ_mol": 12.3, "entropy_at_298_K_J_mol_K": -171.1, "parting": ["Sb–N 2.42 Å, order 0.36", "Al–H 1.71 Å, order 0.47"], "forming": ["Sb–H 1.95 Å, order 0.43", "Al–N 1.89 Å, order 0.73"], "other_bonds_between_the_two": ["Sb–Al 2.96 Å, order 0.21"], "charge_on_the_first_reactants_atoms_e": 0.1, "structure_Å": "Sb 0.00 0.00 0.00; C 0.11 -0.51 -3.11; H 0.97 -0.71 -3.78; H -0.65 0.03 -3.71; H -0.31 -1.48 -2.81; N 0.53 0.25 -1.95; C 1.05 1.56 -2.28; H 1.92 1.47 -2.95; H 0.30 2.21 -2.79; H 1.38 2.09 -1.37; C -1.61 2.28 1.08; H -2.65 2.12 1.42; H -1.49 3.37 0.92; H -0.94 2.00 1.91; N -1.28 1.55 -0.12; C -2.09 1.88 -1.27; H -1.80 1.27 -2.13; H -3.17 1.72 -1.08; H -1.97 2.94 -1.55; C -1.71 -1.07 2.56; H -2.42 -1.76 3.07; H -1.97 -0.04 2.87; H -0.70 -1.30 2.92; N -1.77 -1.23 1.11; C -3.08 -0.89 0.57; H -3.37 0.14 0.83; H -3.08 -0.97 -0.53; H -3.86 -1.57 0.95; Al -1.01 -2.77 0.32; H 0.17 -3.35 1.20; H -0.28 -1.73 -0.84; H -2.04 -3.69 -0.47"}], "lowest_complexes_found": [{"what": "the products' complex", "enthalpy_over_the_free_reactants_at_298_K_kJ_mol": {"ωB97M-V": -223.5, "PW6B95-D3(BJ)": -224.7, "PBE0-D3(BJ)": -227.1, "r²SCAN-D4": -229.3, "range": "5.8 kJ/mol, 3% of their mean size", "signs": "agree"}, "entropy_at_298_K_J_mol_K": -171.9, "parting": ["Sb–N 2.57 Å, order 0.26", "Al–H 3.17 Å, order 0.00"], "forming": ["Sb–H 1.70 Å, order 0.94", "Al–N 1.87 Å, order 0.79"], "other_bonds_between_the_two": ["N–Al 1.98 Å, order 0.58"], "charge_on_the_first_reactants_atoms_e": 0.09}, {"what": "the reactants' complex", "enthalpy_over_the_free_reactants_at_298_K_kJ_mol": {"ωB97M-V": -137.2, "PW6B95-D3(BJ)": -142.6, "PBE0-D3(BJ)": -138.6, "r²SCAN-D4": -139.8, "range": "5.4 kJ/mol, 4% of their mean size", "signs": "agree"}, "entropy_at_298_K_J_mol_K": -167.5, "parting": ["Sb–N 2.14 Å, order 0.63", "Al–H 1.62 Å, order 0.87"], "forming": ["Sb–H 2.78 Å, order 0.09", "Al–N 2.00 Å, order 0.54"], "charge_on_the_first_reactants_atoms_e": 0.31}]}], "rates": {"°C": [100, 200, 300, 400], "log10_rate_constant_cm3_per_molecule_and_s": {"ωB97M-V": [-9.4, -9.3, -9.3, -9.3], "PW6B95-D3(BJ)": [-9.4, -9.3, -9.3, -9.2], "PBE0-D3(BJ)": [-9.4, -9.3, -9.3, -9.2], "r²SCAN-D4": [-9.4, -9.3, -9.3, -9.2], "range": [0.0, 0.0, 0.0, 0.1]}, "ωB97M-V_log10_chance_per_collision": [0.0, 0.0, 0.0, 0.0], "ωB97M-V_limited_at_300_°C_by": "the reactants' meeting, so this is only a ceiling, and the need to line up can make the real rate far lower", "ωB97M-V_tunnelling_factor_at_the_highest_saddle": [1.0, 1.0, 1.0, 1.0]}, "doubts": ["Some of these results are doubtful; see the notes after them."], "notes_on_the_results": {"doubts": ["Its highest saddle lies below the free reactants in electronic energy, where transition-state theory overstates the rate. No barrier was sought on the way into the complex before it.", "At 100 °C and 1 bar a complex's free energy in ωB97M-V is 66 kJ/mol under both the free reactants' and the products'. So once collisions have cooled it the pair can be held there, and the products may come far more slowly than this rate, which counts only free reactants."]}, "run_times": ["search over shapes, conformers and spins, with the learned potential OrbMol-v2 (28 atoms): 161 s on 16 vCPUs (AMD EPYC).", "ωB97X-D3(BJ) relaxations and vibrations, and single points in four functionals, in PySCF (28 atoms): 1,837 s on 16 vCPUs (AMD EPYC).", "search over shapes, conformers and spins, with the learned potential OrbMol-v2, 3 runs (4 to 20 atoms): 13 to 136 s each on 4 vCPUs (AMD EPYC, Intel Xeon).", "ωB97X-D3(BJ) relaxations and vibrations, and single points in four functionals, in PySCF, 2 runs (4 to 12 atoms): 15 to 282 s each on 4 vCPUs (AMD EPYC).", "ωB97X-D3(BJ) relaxations and vibrations, and single points in four functionals, in PySCF (20 atoms): 1,080 s on 8 vCPUs (AMD EPYC).", "search for a reaction's path, with the learned potential OrbMol-v2 (32 atoms): 2,251 s on 16 vCPUs (AMD EPYC).", "ωB97X-D3(BJ) saddle search and vibrations, and single points in four functionals, in PySCF (32 atoms): 3,227 s on 16 vCPUs (AMD EPYC).", "ωB97X-D3(BJ) relaxation of a complex, its vibrations, and single points in four functionals, in PySCF, 2 runs (32 atoms): 3,872 to 4,357 s each on 16 vCPUs (AMD EPYC)."]}